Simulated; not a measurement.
{"series": "Wet etching by H₂O₂ with HCl, as an oxidant, with 3 further water molecules: Si–Si bonds of a centre with F in cages cut from silicon", "what_changes": "the site", "about": "These values are gathered from the members' own records, and the series may have further members that aren't given here. A pair of members is compared in the methods that have both. The methods disagree on it if two put it in opposite orders, each by more than any stated margin, and it's otherwise too close to tell if one is within that margin. Signs are counted likewise. A percentage is null where the mean size is within the margin. Agreement between methods doesn't show that they're right.", "quantities": [{"quantity": "the free-energy barrier at 25 °C, in kJ/mol, as the largest rise from the separate reactants, their complex or an intermediate", "methods_and_checks": ["Each cluster is a free molecule, whose name gives the bond that breaks after a dash, or as atoms 1 and 2 of its SMILES, and one step's rate isn't a film's etch rate. The functionals' values are def2-TZVPD single points by PySCF 2.15.1, in SMD water unless another continuum is named, on B3LYP-D4's structures, which a learned potential proposed, and with B3LYP-D4's vibrations. Any CCSD(T) is Psi4 1.11's DLPNO, with MP2's correction to the basis limit and ωB97M-V's solvation. The separate reactants are the cluster alone, and the etchant with its waters, each at 1 mol/L but for water, which is pure. Every method's barrier is along the path whose top is the lowest found by ωB97M-V, though it may start from a minimum beside that path, and every method's highest free energy is on that same path, which needn't be the lowest by the other methods. These calculations missed their check against measurements. ωB97M-V's barriers are 13 kJ/mol (17%) off on average for molecules in water, and order 49 of 53 clearly different pairs rightly, but its differences are about as far off as the measured ones are large. Against films' etch rates it's 27 kJ/mol (30%) off for Si, Ge and their compounds, and 44 (54%) too low for metals' oxides. It orders only 24 of 35 clear pairs of films rightly, and wrongly makes nitride faster than silica in dilute HF, and Ge slower than Si in H₂O₂.", "In our oxidations by peroxides, ωB97M-V is on average 14 kJ/mol (about 12% of the barrier) above CCSD(T) at 100 highest saddles whose O–O is over 1.7 Å, by up to 49, but on average level with it at 292 shorter ones. So a barrier with a long O–O is probably too high, and its choice between two mechanisms with unlike O–O lengths is unreliable.", "The products' complex is the lowest oxidised form that was found, which may lie further steps beyond the last saddle.", "The etchant's parts start together, and the cost of bringing them together from a dilute bath is left out."], "members": [{"member": "SiF–Si at a corner of a ten-atom cage cut from silicon and capped with H, as on a (111) face", "note": "Oxidation in several steps. Its zero leaves out the coming together of Cl⁻, H₃O⁺ and H₂O₂ from a dilute bath, whose free energy is +42 kJ/mol by ωB97M-V at 1 mol/L, from three waters round each.", "ωB97M-V": 100.0, "PBE0-D3(BJ)": 91.9, "r²SCAN-D4": 80.7, "LC-ωPBE-D3(BJ)": 117.5, "ωB97M-V in C-PCM": 112.0}, {"member": "SiF₂–Si on an edge of a ten-atom cage cut from silicon and capped with H, as on a (100) face", "note": "Oxidation in several steps. Its zero leaves out the coming together of Cl⁻, H₃O⁺ and H₂O₂ from a dilute bath, whose free energy is +42 kJ/mol by ωB97M-V at 1 mol/L, from three waters round each.", "ωB97M-V": 72.7, "PBE0-D3(BJ)": 71.3, "LC-ωPBE-D3(BJ)": 85.9, "ωB97M-V in C-PCM": 89.0}]}, {"quantity": "the path's highest free energy above the separate reactants at 25 °C, in kJ/mol", "methods_and_checks": ["Each cluster is a free molecule, whose name gives the bond that breaks after a dash, or as atoms 1 and 2 of its SMILES, and one step's rate isn't a film's etch rate. The functionals' values are def2-TZVPD single points by PySCF 2.15.1, in SMD water unless another continuum is named, on B3LYP-D4's structures, which a learned potential proposed, and with B3LYP-D4's vibrations. Any CCSD(T) is Psi4 1.11's DLPNO, with MP2's correction to the basis limit and ωB97M-V's solvation. The separate reactants are the cluster alone, and the etchant with its waters, each at 1 mol/L but for water, which is pure. Every method's barrier is along the path whose top is the lowest found by ωB97M-V, though it may start from a minimum beside that path, and every method's highest free energy is on that same path, which needn't be the lowest by the other methods. These calculations missed their check against measurements. ωB97M-V's barriers are 13 kJ/mol (17%) off on average for molecules in water, and order 49 of 53 clearly different pairs rightly, but its differences are about as far off as the measured ones are large. Against films' etch rates it's 27 kJ/mol (30%) off for Si, Ge and their compounds, and 44 (54%) too low for metals' oxides. It orders only 24 of 35 clear pairs of films rightly, and wrongly makes nitride faster than silica in dilute HF, and Ge slower than Si in H₂O₂.", "In our oxidations by peroxides, ωB97M-V is on average 14 kJ/mol (about 12% of the barrier) above CCSD(T) at 100 highest saddles whose O–O is over 1.7 Å, by up to 49, but on average level with it at 292 shorter ones. So a barrier with a long O–O is probably too high, and its choice between two mechanisms with unlike O–O lengths is unreliable.", "The products' complex is the lowest oxidised form that was found, which may lie further steps beyond the last saddle.", "The etchant's parts start together, and the cost of bringing them together from a dilute bath is left out."], "members": [{"member": "SiF–Si at a corner of a ten-atom cage cut from silicon and capped with H, as on a (111) face", "ωB97M-V": 100.0, "PBE0-D3(BJ)": 91.9, "r²SCAN-D4": 80.7, "LC-ωPBE-D3(BJ)": 117.5, "ωB97M-V in C-PCM": 112.0}, {"member": "SiF₂–Si on an edge of a ten-atom cage cut from silicon and capped with H, as on a (100) face", "ωB97M-V": 72.7, "PBE0-D3(BJ)": 71.3, "LC-ωPBE-D3(BJ)": 85.9, "ωB97M-V in C-PCM": 89.0}]}]}